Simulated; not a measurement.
{"series": "Al clusters on bare GaAs(110)", "what_changes": "the number of atoms", "about": "These values are gathered from the members' own records, and the series may have further members that aren't given here. A pair of members is compared in the methods that have both. The methods disagree on it if two put it in opposite orders, each by more than any stated margin, and it's otherwise too close to tell if one is within that margin. Signs are counted likewise. A percentage is null where the mean size is within the margin. Agreement between methods doesn't show that they're right.", "quantities": [{"quantity": "binding of the last atom, against a lone adatom, in eV", "methods_and_checks": ["Slab DFT in our DFT code, on the lowest flat and heaped clusters that a search with learned potentials and DFT found. Each semilocal method relaxed those, and any hybrid's or VASP's values are single points. A positive binding is a gain. One that breaks or much stretches a bond of the slab counts as reacted, and is used only where no other was found, or where most clusters react. A cluster is heaped if an atom sits on top of others, or stands over 1.2 Å above one and clearly further from the slab, so an upright one counts. Any other is called flat, and can be tilted, puckered or even three-dimensional. Either may be a saddle. This method missed our own marks against measurements. In r²SCAN+rVV10, dimers' binding on metals had a median error of 47% (0.09 eV; always guessing the measured median gives 34%), too strong in 6 of 14, with the right sign in 10 of 11 changes over 0.1 eV. Lone atoms' binding, nearly all on metals, had a median error of 26% (0.53 eV; always guessing the measured median gives 15%), too strong in 21 of 26, with the right sign in 48 of 62 changes over 0.1 eV. Whether the flat cluster of six is the lower gave the observed wetting in 50 of 59 pairs, and wrongly said 'wets' in 9 and 'does not wet' in 0, while guessing that metals alone are wetted gets 50. No nitride, silica or passivated face was among these. The search can miss a form's lowest cluster, and the slab, its mesh or a sheet's cell can be too small. A search of twice the effort from another seed, on 25 random pairs whose surface mostly stays intact, ended over 0.1 eV lower for 8 of 129 structures and as much higher for 1 (by at most 1.2 eV, or 11% of that one's binding against free atoms). It found 6 forms that the first hadn't, and missed 3. With a denser mesh (and a metal one layer thicker) or a wider sheet, the binding per atom of 12 clusters of four against free atoms moved by at most 0.09 eV (2%). Heaped less flat moved by at most 0.11 eV (10% of its mean size), but for one case whose new search missed the lowest heap, by 2.0 eV."], "members": [{"member": "2 atoms", "note": "Its flat form's atoms differ in height by 1.6 Å, so that form isn't a level layer.", "r²SCAN+rVV10": 0.57, "PBEsol": 0.45, "rev-vdW-DF2": 0.55, "HSE06+D3(BJ)": 0.63}, {"member": "3 atoms", "note": "Its flat form's atoms differ in height by 1.2 Å, so that form isn't a level layer. Its heaped form reaches 1.4 Å deeper than the flat one, into the surface or a hollow of it, and so isn't a mound on top. Its own record lists doubts.", "r²SCAN+rVV10": 0.85, "PBEsol": 0.66, "rev-vdW-DF2": 0.72}, {"member": "4 atoms", "note": "Its flat form's atoms differ in height by 1.1 Å, so that form isn't a level layer. Its heaped form reaches 1.4 Å deeper than the flat one, into the surface or a hollow of it, and so isn't a mound on top. Its own record lists doubts.", "r²SCAN+rVV10": 1.29, "PBEsol": 1.05, "rev-vdW-DF2": 1.02}, {"member": "5 atoms", "note": "Its flat form's atoms differ in height by 1.4 Å, so that form isn't a level layer. Its own record lists doubts.", "r²SCAN+rVV10": 0.8, "PBEsol": 0.62, "rev-vdW-DF2": 0.68}, {"member": "6 atoms", "note": "Its flat form's atoms differ in height by 1.4 Å, so that form isn't a level layer. Its own record lists doubts.", "r²SCAN+rVV10": 1.11, "PBEsol": 0.95, "rev-vdW-DF2": 0.94}], "agreement": {"margin": 0.05, "all methods": {"on_each_member's_sign": {"agree": 5, "disagree": 0}, "on_each_pair's_order": {"agree": 9, "disagree": 0, "too_close_to_tell": 1}}, "PBEsol against r²SCAN+rVV10": {"on_each_member's_sign": {"agree": 5, "disagree": 0}, "on_each_pair's_order": {"agree": 9, "disagree": 0, "too_close_to_tell": 1}, "mean_difference": -0.178, "mean_absolute_difference_as_percent_of_the_mean_size": 19.3, "mean_absolute_difference_in_changes_between_members_as_percent_of_their_mean_size": 15.4}, "rev-vdW-DF2 against r²SCAN+rVV10": {"on_each_member's_sign": {"agree": 5, "disagree": 0}, "on_each_pair's_order": {"agree": 9, "disagree": 0, "too_close_to_tell": 1}, "mean_difference": -0.142, "mean_absolute_difference_as_percent_of_the_mean_size": 15.4, "mean_absolute_difference_in_changes_between_members_as_percent_of_their_mean_size": 31.4}}}, {"quantity": "energy per atom over the bulk metal, in eV", "methods_and_checks": ["Slab DFT in our DFT code, on the lowest flat and heaped clusters that a search with learned potentials and DFT found. Each semilocal method relaxed those, and any hybrid's or VASP's values are single points. A positive binding is a gain. One that breaks or much stretches a bond of the slab counts as reacted, and is used only where no other was found, or where most clusters react. A cluster is heaped if an atom sits on top of others, or stands over 1.2 Å above one and clearly further from the slab, so an upright one counts. Any other is called flat, and can be tilted, puckered or even three-dimensional. Either may be a saddle. This method missed our own marks against measurements. In r²SCAN+rVV10, dimers' binding on metals had a median error of 47% (0.09 eV; always guessing the measured median gives 34%), too strong in 6 of 14, with the right sign in 10 of 11 changes over 0.1 eV. Lone atoms' binding, nearly all on metals, had a median error of 26% (0.53 eV; always guessing the measured median gives 15%), too strong in 21 of 26, with the right sign in 48 of 62 changes over 0.1 eV. Whether the flat cluster of six is the lower gave the observed wetting in 50 of 59 pairs, and wrongly said 'wets' in 9 and 'does not wet' in 0, while guessing that metals alone are wetted gets 50. No nitride, silica or passivated face was among these. The search can miss a form's lowest cluster, and the slab, its mesh or a sheet's cell can be too small. A search of twice the effort from another seed, on 25 random pairs whose surface mostly stays intact, ended over 0.1 eV lower for 8 of 129 structures and as much higher for 1 (by at most 1.2 eV, or 11% of that one's binding against free atoms). It found 6 forms that the first hadn't, and missed 3. With a denser mesh (and a metal one layer thicker) or a wider sheet, the binding per atom of 12 clusters of four against free atoms moved by at most 0.09 eV (2%). Heaped less flat moved by at most 0.11 eV (10% of its mean size), but for one case whose new search missed the lowest heap, by 2.0 eV."], "members": [{"member": "2 atoms", "note": "Its flat form's atoms differ in height by 1.6 Å, so that form isn't a level layer.", "r²SCAN+rVV10": 1.15, "PBEsol": 1.06, "rev-vdW-DF2": 0.91}, {"member": "3 atoms", "note": "Its flat form's atoms differ in height by 1.2 Å, so that form isn't a level layer. Its heaped form reaches 1.4 Å deeper than the flat one, into the surface or a hollow of it, and so isn't a mound on top. Its own record lists doubts.", "r²SCAN+rVV10": 0.96, "PBEsol": 0.92, "rev-vdW-DF2": 0.76}, {"member": "4 atoms", "note": "Its flat form's atoms differ in height by 1.1 Å, so that form isn't a level layer. Its heaped form reaches 1.4 Å deeper than the flat one, into the surface or a hollow of it, and so isn't a mound on top. Its own record lists doubts.", "r²SCAN+rVV10": 0.76, "PBEsol": 0.75, "rev-vdW-DF2": 0.61}, {"member": "5 atoms", "note": "Its flat form's atoms differ in height by 1.4 Å, so that form isn't a level layer. Its own record lists doubts.", "r²SCAN+rVV10": 0.73, "PBEsol": 0.73, "rev-vdW-DF2": 0.59}, {"member": "6 atoms", "note": "Its flat form's atoms differ in height by 1.4 Å, so that form isn't a level layer. Its own record lists doubts.", "r²SCAN+rVV10": 0.67, "PBEsol": 0.67, "rev-vdW-DF2": 0.53}], "agreement": {"margin": 0.04, "all methods": {"on_each_member's_sign": {"agree": 5, "disagree": 0}, "on_each_pair's_order": {"agree": 9, "disagree": 0, "too_close_to_tell": 1}}, "PBEsol against r²SCAN+rVV10": {"on_each_member's_sign": {"agree": 5, "disagree": 0}, "on_each_pair's_order": {"agree": 9, "disagree": 0, "too_close_to_tell": 1}, "mean_difference": -0.028, "mean_absolute_difference_as_percent_of_the_mean_size": 3.3, "mean_absolute_difference_in_changes_between_members_as_percent_of_their_mean_size": 18.5}, "rev-vdW-DF2 against r²SCAN+rVV10": {"on_each_member's_sign": {"agree": 5, "disagree": 0}, "on_each_pair's_order": {"agree": 9, "disagree": 0, "too_close_to_tell": 1}, "mean_difference": -0.174, "mean_absolute_difference_as_percent_of_the_mean_size": 20.4, "mean_absolute_difference_in_changes_between_members_as_percent_of_their_mean_size": 21.8}}}, {"quantity": "heaped less flat, for the whole cluster (positive if flat is lower), in eV", "methods_and_checks": ["Slab DFT in our DFT code, on the lowest flat and heaped clusters that a search with learned potentials and DFT found. Each semilocal method relaxed those, and any hybrid's or VASP's values are single points. A positive binding is a gain. One that breaks or much stretches a bond of the slab counts as reacted, and is used only where no other was found, or where most clusters react. A cluster is heaped if an atom sits on top of others, or stands over 1.2 Å above one and clearly further from the slab, so an upright one counts. Any other is called flat, and can be tilted, puckered or even three-dimensional. Either may be a saddle. This method missed our own marks against measurements. In r²SCAN+rVV10, dimers' binding on metals had a median error of 47% (0.09 eV; always guessing the measured median gives 34%), too strong in 6 of 14, with the right sign in 10 of 11 changes over 0.1 eV. Lone atoms' binding, nearly all on metals, had a median error of 26% (0.53 eV; always guessing the measured median gives 15%), too strong in 21 of 26, with the right sign in 48 of 62 changes over 0.1 eV. Whether the flat cluster of six is the lower gave the observed wetting in 50 of 59 pairs, and wrongly said 'wets' in 9 and 'does not wet' in 0, while guessing that metals alone are wetted gets 50. No nitride, silica or passivated face was among these. The search can miss a form's lowest cluster, and the slab, its mesh or a sheet's cell can be too small. A search of twice the effort from another seed, on 25 random pairs whose surface mostly stays intact, ended over 0.1 eV lower for 8 of 129 structures and as much higher for 1 (by at most 1.2 eV, or 11% of that one's binding against free atoms). It found 6 forms that the first hadn't, and missed 3. With a denser mesh (and a metal one layer thicker) or a wider sheet, the binding per atom of 12 clusters of four against free atoms moved by at most 0.09 eV (2%). Heaped less flat moved by at most 0.11 eV (10% of its mean size), but for one case whose new search missed the lowest heap, by 2.0 eV."], "members": [{"member": "3 atoms", "note": "Its flat form's atoms differ in height by 1.2 Å, so that form isn't a level layer. Its heaped form reaches 1.4 Å deeper than the flat one, into the surface or a hollow of it, and so isn't a mound on top. Its own record lists doubts.", "r²SCAN+rVV10": 0.77, "PBEsol": 0.55, "rev-vdW-DF2": 0.74}, {"member": "4 atoms", "note": "Its flat form's atoms differ in height by 1.1 Å, so that form isn't a level layer. Its heaped form reaches 1.4 Å deeper than the flat one, into the surface or a hollow of it, and so isn't a mound on top. Its own record lists doubts.", "r²SCAN+rVV10": 0.3, "PBEsol": 0.01, "rev-vdW-DF2": 0.09, "HSE06+D3(BJ)": 0.01}, {"member": "5 atoms", "note": "Its flat form's atoms differ in height by 1.4 Å, so that form isn't a level layer. Its own record lists doubts.", "r²SCAN+rVV10": 0.74, "PBEsol": 0.7, "rev-vdW-DF2": 0.68}, {"member": "6 atoms", "note": "Its flat form's atoms differ in height by 1.4 Å, so that form isn't a level layer. Its own record lists doubts.", "r²SCAN+rVV10": 0.56, "PBEsol": 0.39, "rev-vdW-DF2": 0.52, "HSE06+D3(BJ)": 0.57}], "agreement": {"margin": 0.05, "all methods": {"on_each_member's_sign": {"agree": 3, "disagree": 0, "too_close_to_tell": 1}, "on_each_pair's_order": {"agree": 5, "disagree": 1}}, "PBEsol against r²SCAN+rVV10": {"on_each_member's_sign": {"agree": 3, "disagree": 0, "too_close_to_tell": 1}, "on_each_pair's_order": {"agree": 5, "disagree": 0, "too_close_to_tell": 1}, "mean_difference": -0.18, "mean_absolute_difference_as_percent_of_the_mean_size": 30.4, "mean_absolute_difference_in_changes_between_members_as_percent_of_their_mean_size": 50.3}, "rev-vdW-DF2 against r²SCAN+rVV10": {"on_each_member's_sign": {"agree": 4, "disagree": 0}, "on_each_pair's_order": {"agree": 5, "disagree": 0, "too_close_to_tell": 1}, "mean_difference": -0.085, "mean_absolute_difference_as_percent_of_the_mean_size": 14.3, "mean_absolute_difference_in_changes_between_members_as_percent_of_their_mean_size": 35.2}, "HSE06+D3(BJ) against r²SCAN+rVV10": {"on_each_member's_sign": {"agree": 1, "disagree": 0, "too_close_to_tell": 1}, "on_each_pair's_order": {"agree": 1, "disagree": 0}, "mean_difference": -0.14, "mean_absolute_difference_as_percent_of_the_mean_size": 34.9, "mean_absolute_difference_in_changes_between_members_as_percent_of_their_mean_size": 115.4}}}]}